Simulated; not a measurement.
{"film": "amorphous InGaZnO₄ of low density (5.24 g/cm³)", "defect": "one added O", "series": "Added O atoms in amorphous InGaZnO₄ of low density (5.24 g/cm³), from site to site", "method": "Plane-wave PAW DFT in our DFT code, at the one k-point (¼, ¼, ¼) and at the film's own fixed lattice. r²SCAN found the structures, with the middle of a smooth cutoff at 330 eV in the searches and then at 540 eV. HSE06, DD-PBE0 and HISS are single points at those structures, at 510 eV. DD-PBE0 has 1/ε∞ = 0.307 of exact exchange, by the film's calculated ε∞, and HISS is a double range-separated hybrid. An even number of electrons was relaxed without spin, and then tested for a lower magnetic state in r²SCAN, but in the hybrids only at a peroxide's saddles with a narrow gap. \"HSE06, relaxed\" is no single point, but has each structure converged again in HSE06. At each charge DFT relaxed starting structures about the site. Where a first round of those gave a form of the wanted sort, with an even number of electrons, a learned potential proposed more. The lowest form of that sort was taken, which needn't be the lowest in the cell. Where hops were searched, it then settled, step by step, into any lower minimum that it reaches with its charge kept, either over less than 0.2 eV or, if that minimum is no hop away, by a way no higher than its lowest hop. The film wasn't annealed about it. At −2 the added O is an oxide ion like the rest, and is taken to be the one that is left over when all O are matched to the perfect film's sites by the least movement. At 0 two O are bonded, as a peroxide. The first starts lay within about 3.5 Å of the chosen O, and were followed wherever they relaxed to. The charge −1, which has one hole within 4.2 Å of the added O, was searched from their forms. A single hole counts as trapped if two atoms have at least 0.45 of its spin in r²SCAN, by Hirshfeld's moments. r²SCAN tends to spread a hole, and to distort the film too little about it. It may find none where a hybrid would, and the hybrids' single points may bind one too weakly. That, or a missed form, would make the correlation energy U too low. So a hole was also relaxed in HSE06 directly, with the metals pushed back from one O near the defect, and the spin set there. It began from r²SCAN's lowest minimum, or from the form with no hole, and r²SCAN's starts may include its result. In \"HSE06, relaxed\", levels and comparisons between sites take the lower of the two forms, unless that hole went over 4.2 Å away. Where it's over 0.1 eV the lower, those comparisons leave out the other methods' values that involve this charge, as a film's means always do. They leave out those values in every method where HSE06's hole didn't stay at the defect, and r²SCAN's lies over 0.2 eV above one that spread or went elsewhere. A hop moves the defect by over 1.5 Å, or changes which anions are bonded to each other. It keeps its charge all the way, and in r²SCAN has a barrier back of at least 0.15 eV. Ways on which the charge leaves for a band weren't aimed at, and don't count. An oxide ion often moves by pushing on the next, so any O within 3 Å of it may make that move. But where the spare's own place moves no more than 1.5 Å, it's called a rearrangement, and isn't ranked among the ion's hops. A peroxide's paths were searched without spin, so a lower one on which its two holes part would be missed. A hop's barrier is r²SCAN's highest saddle over the start, with no zero-point energy or correction for images. Where it has several, those within 0.1 eV of that one were tested too, and some lower ones, as where its prefactor is large. So was every saddle at which a peroxide's bond is over 1.6 Å long, or shared with a third O, as the hybrids raise those. Its rate adds the waiting time over any of them that lengthens the wait by a quarter or more in some method. An untested one may still be the slowest. A rate is along that one way, and counts no time in any minimum but the start. A hop's end may fall further. A single hop may be undone, so these aren't the activation energies of diffusion. Climbing-image nudged elastic bands (NEBs) ran towards the likeliest neighbouring minima. A saddle was sought at each hump, and any that converged was relaxed down both sides, until saddles, or NEBs with no hump, joined the two ends, or a few rounds had run. The lowest hops found are given, with each sort of end in turn. Rates are from harmonic transition-state theory with quantum modes and no thermal expansion, times Skodje and Truhlar's tunnelling factor for a parabolic barrier. A prefactor is one saddle's rate divided by exp(−barrier/kT), so it includes the zero-point energy, which the barrier leaves out. Every method's rate has r²SCAN's prefactor, in which any other mode within 15 cm⁻¹ of zero counts as 15. The modes are the whole cell's, at the lower cutoff. Structures and charges are r²SCAN's. A way that was still unjoined after a few rounds of NEBs was dropped, unless those put it under every joined hop, in which case more were run. In, Ga and Zn count as bonded to O, F or N within 2.65, 2.35 and 2.5 Å, and to Cl within 0.35 more. Two anions are bonded within 2.1 Å, or 2.3 with Cl. A metal's count of O leaves out an added O₂. Its bond to O is broken or made if it passes that length by 0.15 Å on both sides.", "film's_making": "The film is modelled by 8 cubic, periodic and stoichiometric cells of 168 atoms, with no surface and no hydrogen of their own. A learned potential cooled each from a melt, at 10 K/ps from 1,900 to 700 K, in a swollen box that it then released, which left it less dense, with wider voids. r²SCAN relaxed the cells to zero pressure, though a cube keeps a shear stress of about 1 GPa, and aged them: it put a vacancy (neutral, and +2) or a proton at each O, or a hydride beside each metal atom, relaxed, undid that and relaxed again, and kept any form that was over 0.04 eV lower with no O–O or metal–metal bond. A wider search can still find lower ones. A sputtered or ALD film isn't made so, and its structure may differ.", "known_errors": "At 14 sites of seven such defects in two compositions, r²SCAN's search was repeated with about twice the starts and paths. Two, of F and Cl in an O's place, found lower starts and hadn't ended. Of the others' 14 lowest barriers, eight stayed within 0.05 eV, and six fell, by 3 to 23%, so a lower hop is often missed. Converged again in cells four times as large, in r²SCAN at the lower cutoff, 13 barriers moved by 0.06 eV (root mean square; 4% of their mean), and one of them by about 20%. Another, which moves 26 atoms, didn't converge there. At the same structures, 94 r²SCAN barriers, none of them O₂'s, differed in VASP by 0.05 eV (root mean square; 4% of their mean), and the oxide ion's by 9%. Against the RPA at the same structures, 131 barriers of F, Cl, N₂ and the oxide ion differed by 8% in r²SCAN, 4% in HSE06, 5% in DD-PBE0 and 14% in HISS (root mean squares, over their mean of 1.3 eV). But 31 of a peroxide were on average 5% under the RPA's in r²SCAN, and 28% over it in HSE06, 33% in DD-PBE0 and 55% in HISS. These defects' prefactors weren't tested, and nor was the harmonic approximation.", "lab_check": "We know of no measured barrier or rate that is surely this defect's, so these values are unchecked.", "cell": {"atoms": "In24 Ga24 Zn24 O96", "side_Å": 13.34, "film's_density_g/cm³": 5.24}, "site": "cell 8, site 117, an O that was chosen at random, apart from its cell's others", "charges": [{"charge": "−2", "start": {"it_is": "an oxide ion", "its_anions": [{"atom": "O", "its_metals_(and_how_many_O_each_has)": "Zn at 1.95 Å (4 O), Zn at 1.99 Å (4 O), In at 2.09 Å (5 O)", "Bader_charge_e": -1.26}]}, "other_charges'_lowest_forms,_with_electrons_at_the_conduction_edge": {"0": {"away_Å": 2.3, "over_this_start,_with_that_move_but_no_barrier_eV": {"r²SCAN": 1.89, "HSE06": 2.09, "DD-PBE0": 3.0, "HISS": 2.57, "HSE06, relaxed": 2.16}}, "−1": {"away_Å": 0.1, "over_this_start,_with_that_move_but_no_barrier_eV": {"r²SCAN": 1.1, "HSE06": 1.43, "DD-PBE0": 1.93, "HISS": 1.77, "HSE06, relaxed": 1.46}}}, "search": "43 relaxations at neighbouring places, 40 NEBs and 36 saddles, some of which may be the same", "hops": [{"hop": "the spare oxide ion moves on", "the_spare's_place_moves,_whichever_O_takes_it,_by_Å": 6.25, "saddles_on_the_way": 2, "film's_change": {"furthest_move": "O by 1.56 Å", "move_over_0.5_Å": "6 O, 2 Zn, 4 In and 1 Ga", "bonds_broken": "2 In–O and 2 Zn–O", "bonds_made": "5 In–O and 1 Ga–O"}, "saddle": {"its_unstable_mode_moves_most": "O", "moving_O's_metals": "Zn at 1.89 Å (4 O), In at 2.03 Å (5 O)", "atoms_within_3.5_Å_of_the_moving_O_xyz": "O 0.00 0.00 0.00; Zn -1.61 0.90 -0.43; In 0.79 -1.75 -0.65; In 0.73 1.30 -2.27; O 1.36 -0.72 -2.41; O -0.82 2.39 -1.63; O -2.52 -0.50 -1.68; Zn -0.08 -1.44 2.89; O -1.91 -2.49 0.82; O 2.60 1.56 -1.38; O 3.10 -1.44 -0.15; O 0.97 -3.25 0.83", "imaginary_wavenumber_cm⁻¹": 122}, "end": {"it_is": "an oxide ion", "its_anions": [{"atom": "O", "its_metals_(and_how_many_O_each_has)": "Ga at 1.93 Å (5 O), Ga at 1.93 Å (5 O), In at 2.11 Å (5 O)", "Bader_charge_e": -1.28}]}, "end_over_the_start_eV": {"r²SCAN": 0.59, "HSE06": 0.54, "DD-PBE0": 0.46, "HISS": 0.46, "HSE06, relaxed": 0.52}, "barrier_eV": {"r²SCAN": 1.0, "HSE06": 1.01, "DD-PBE0": 0.99, "HISS": 1.0, "HSE06, relaxed": 1.01}, "barrier's_range_across_methods": {"eV": 0.02, "percent_of_their_mean": 2}, "zero-point_change_eV": 0.02, "other_saddles_that_slow_it": [{"over_r²SCAN's_highest_eV": {"r²SCAN": -0.08, "HSE06": -0.09, "DD-PBE0": -0.12, "HISS": -0.12}, "imaginary_wavenumber_cm⁻¹": 74, "zero-point_change_eV": 0.05, "prefactor_THz": {"100 °C": 1.3, "250 °C": 1.8, "400 °C": 2.0}}], "rates": {"100 °C": {"prefactor_THz": 5.5, "log10_of_the_rate_per_second": {"r²SCAN": -0.9, "HSE06": -0.9, "DD-PBE0": -0.7, "HISS": -0.8, "HSE06, relaxed": -0.9}, "range_in_decades": 0.3}, "250 °C": {"prefactor_THz": 6.7, "log10_of_the_rate_per_second": {"r²SCAN": 3.0, "HSE06": 3.0, "DD-PBE0": 3.2, "HISS": 3.1, "HSE06, relaxed": 3.0}, "range_in_decades": 0.2}, "400 °C": {"prefactor_THz": 7.3, "log10_of_the_rate_per_second": {"r²SCAN": 5.1, "HSE06": 5.1, "DD-PBE0": 5.3, "HISS": 5.2, "HSE06, relaxed": 5.1}, "range_in_decades": 0.2}}, "notes": ["Its rates count the other saddle given too, while the barrier and the prefactor beside them are those of r²SCAN's highest alone. A height over it is from single points at both saddles, as the search left them, with spin tested only at a narrow gap. Relaxed HSE06 takes HSE06's.", "Much of the cell rearranges on the way, so its barrier and prefactor may depend strongly on the cell's size."]}, {"hop": "the spare oxide ion moves on", "the_spare's_place_moves,_whichever_O_takes_it,_by_Å": 1.83, "saddles_on_the_way": 1, "film's_change": {"furthest_move": "O by 1.83 Å", "move_over_0.5_Å": "9 O, 1 Zn and 2 Ga", "bonds_broken": "2 In–O, 2 Ga–O and 2 Zn–O", "bonds_made": "2 In–O, 2 Ga–O and 2 Zn–O"}, "saddle": {"its_unstable_mode_moves_most": "O", "moving_O's_metals": "Zn at 1.88 Å (4 O), In at 2.03 Å (5 O)", "atoms_within_3.5_Å_of_the_moving_O_xyz": "O 0.00 0.00 0.00; Zn -0.84 -0.57 1.58; In 0.18 -1.18 -1.63; O 0.95 0.00 2.45; In 2.38 -0.67 1.03; O 2.45 -0.84 -1.19; O 0.24 -2.85 -0.34; O -2.62 -1.85 -0.20; Zn 0.11 1.64 2.87; O 0.53 0.11 -3.29; Ga -1.37 -3.06 0.51; O -1.11 -2.44 2.18", "imaginary_wavenumber_cm⁻¹": 102}, "end": {"it_is": "an oxide ion", "its_anions": [{"atom": "O", "its_metals_(and_how_many_O_each_has)": "Zn at 1.99 Å (4 O), In at 2.04 Å (5 O), In at 2.13 Å (6 O)", "Bader_charge_e": -1.25}]}, "end_over_the_start_eV": {"r²SCAN": 0.19, "HSE06": 0.03, "DD-PBE0": -0.1, "HISS": -0.29, "HSE06, relaxed": 0.04}, "barrier_eV": {"r²SCAN": 1.1, "HSE06": 1.07, "DD-PBE0": 1.04, "HISS": 0.99, "HSE06, relaxed": 1.07}, "barrier's_range_across_methods": {"eV": 0.1, "percent_of_their_mean": 10}, "zero-point_change_eV": 0.05, "rates": {"100 °C": {"prefactor_THz": 3.3, "log10_of_the_rate_per_second": {"r²SCAN": -2.3, "HSE06": -2.0, "DD-PBE0": -1.5, "HISS": -0.9, "HSE06, relaxed": -2.0}, "range_in_decades": 1.4}, "250 °C": {"prefactor_THz": 4.5, "log10_of_the_rate_per_second": {"r²SCAN": 2.1, "HSE06": 2.3, "DD-PBE0": 2.7, "HISS": 3.1, "HSE06, relaxed": 2.3}, "range_in_decades": 1.0}, "400 °C": {"prefactor_THz": 5.2, "log10_of_the_rate_per_second": {"r²SCAN": 4.5, "HSE06": 4.7, "DD-PBE0": 5.0, "HISS": 5.3, "HSE06, relaxed": 4.7}, "range_in_decades": 0.8}}, "notes": ["Much of the cell rearranges on the way, so its barrier and prefactor may depend strongly on the cell's size."]}], "barriers_of_the_other_hops_that_were_found,_in_r²SCAN_at_the_lower_cutoff_eV": [1.38, 1.69]}, {"charge": "0", "start": {"it_is": "a peroxide ion", "bonds": ["O–O at 1.520 Å"], "its_anions": [{"atom": "O", "its_metals_(and_how_many_O_each_has)": "In at 2.15 Å (5 O), In at 2.43 Å (6 O)", "Bader_charge_e": -0.71}, {"atom": "O", "its_metals_(and_how_many_O_each_has)": "In at 2.15 Å (6 O), In at 2.23 Å (6 O)", "Bader_charge_e": -0.72}]}, "other_charges'_lowest_forms,_with_electrons_at_the_conduction_edge": {"−1": {"away_Å": 2.3, "over_this_start,_with_that_move_but_no_barrier_eV": {"r²SCAN": -0.8, "HSE06": -0.66, "DD-PBE0": -1.07, "HISS": -0.8, "HSE06, relaxed": -0.71}}, "−2": {"away_Å": 2.3, "over_this_start,_with_that_move_but_no_barrier_eV": {"r²SCAN": -1.89, "HSE06": -2.09, "DD-PBE0": -3.0, "HISS": -2.57, "HSE06, relaxed": -2.16}}}, "search": "36 relaxations at neighbouring places, 19 NEBs and 20 saddles, some of which may be the same", "hops": [{"hop": "the O–O bond passes to another pair of O", "saddles_on_the_way": 3, "film's_change": {"furthest_move": "O by 2.50 Å", "move_over_0.5_Å": "3 O", "bonds_broken": "3 In–O and 1 Ga–O", "bonds_made": "1 In–O and 1 Ga–O"}, "saddle": {"its_unstable_mode_moves_most": "O", "bonds": ["O–O at 1.982 Å", "O–O at 1.937 Å"], "its_anions": [{"atom": "O", "its_metals_(and_how_many_O_each_has)": "Ga at 2.07 Å (5 O), In at 2.17 Å (6 O), In at 2.35 Å (6 O), In at 2.50 Å (5 O)", "Bader_charge_e": -0.79}, {"atom": "O", "its_metals_(and_how_many_O_each_has)": "Ga at 1.89 Å (5 O), In at 2.08 Å (5 O)", "Bader_charge_e": -1.02}, {"atom": "O", "its_metals_(and_how_many_O_each_has)": "In at 2.20 Å (5 O), In at 2.22 Å (6 O), In at 2.35 Å (6 O)", "Bader_charge_e": -1.0}], "moving_O's_metals": "Ga at 2.07 Å (5 O), In at 2.17 Å (6 O), In at 2.35 Å (6 O), In at 2.50 Å (5 O)", "atoms_within_3.5_Å_of_the_moving_O_xyz": "O 0.00 0.00 0.00; O -1.60 0.24 1.07; O 1.74 -0.01 -0.94; Ga 0.22 0.01 -2.06; In -0.30 -1.48 1.56; In -0.83 2.20 0.03; In 2.18 0.83 0.91; O -0.75 1.61 -2.08; O 0.84 2.32 1.34; O -1.05 -1.28 -2.41; O 1.51 -0.56 2.46; O 1.26 -2.90 0.99; O -1.92 -2.63 0.81", "imaginary_wavenumber_cm⁻¹": 202}, "end": {"it_is": "a peroxide ion", "bonds": ["O–O at 1.492 Å"], "its_anions": [{"atom": "O", "its_metals_(and_how_many_O_each_has)": "Ga at 1.87 Å (4 O), In at 2.33 Å (6 O), In at 2.63 Å (6 O)", "Bader_charge_e": -0.78}, {"atom": "O", "its_metals_(and_how_many_O_each_has)": "In at 2.10 Å (6 O)", "Bader_charge_e": -0.65}]}, "end_over_the_start_eV": {"r²SCAN": 0.32, "HSE06": 0.29, "DD-PBE0": 0.29, "HISS": 0.28, "HSE06, relaxed": 0.28}, "barrier_eV": {"r²SCAN": 1.03, "HSE06": 1.43, "DD-PBE0": 1.57, "HISS": 1.79, "HSE06, relaxed": 1.42}, "barrier's_range_across_methods": {"eV": 0.76, "percent_of_their_mean": 52}, "zero-point_change_eV": -0.03, "rates": {"100 °C": {"prefactor_THz": 28.0, "log10_of_the_rate_per_second": {"r²SCAN": -0.4, "HSE06": -5.9, "DD-PBE0": -7.7, "HISS": -10.7, "HSE06, relaxed": -5.7}, "range_in_decades": 10.2}, "250 °C": {"prefactor_THz": 24.0, "log10_of_the_rate_per_second": {"r²SCAN": 3.5, "HSE06": -0.4, "DD-PBE0": -1.7, "HISS": -3.8, "HSE06, relaxed": -0.3}, "range_in_decades": 7.3}, "400 °C": {"prefactor_THz": 23.0, "log10_of_the_rate_per_second": {"r²SCAN": 5.7, "HSE06": 2.7, "DD-PBE0": 1.6, "HISS": 0.0, "HSE06, relaxed": 2.7}, "range_in_decades": 5.7}}}], "barriers_of_the_other_hops_that_were_found,_in_r²SCAN_at_the_lower_cutoff_eV": [1.15, 1.54, 1.74, 1.83, 1.87], "notes": ["In r²SCAN, HSE06, DD-PBE0, HISS and relaxed HSE06, another charge's lowest form lies under the top of every hop that was found, so it may sooner change its charge in a film that has free electrons. Doing so in place may take more."]}], "note_on_the_runs": "A run of rough relaxations has up to four, with the time of all and the steps of the longest.", "run_times": ["rough r²SCAN relaxations of a search, in our DFT code, 21 runs (169 atoms): 367 to 2,584 s each on 4 vCPUs (AMD EPYC, AMD EPYC 9755, Intel Xeon).", "rough r²SCAN bands, with their saddles and descents, in our DFT code, 59 runs (169 atoms): 172 to 9,355 s each on 4 vCPUs (AMD EPYC, AMD EPYC 9755, Intel Xeon).", "r²SCAN saddle search and single point, in our DFT code, 3 runs (169 atoms): 396 to 1,106 s each on 8 vCPUs (AMD EPYC 9755, Intel Xeon).", "single points in HSE06, DD-PBE0, HISS, with the search for lower states, in our DFT code, 6 runs (169 atoms): 40 to 52 s each on one H100.", "HSE06 saddle search and single point, in our DFT code, 3 runs (169 atoms): 32 to 34 s each on one H100.", "r²SCAN relaxation and single point, in our DFT code, 3 runs (169 atoms): 342 to 605 s each on 8 vCPUs (AMD EPYC 9755, Intel Xeon).", "HSE06 relaxation and single point, in our DFT code, 3 runs (169 atoms): 22 to 26 s each on one H100.", "the whole cell's rough r²SCAN force constants, by finite differences, in our DFT code, 6 runs (169 atoms): 181 to 232 s each on one H100.", "single points in r²SCAN, HSE06, DD-PBE0, HISS, with the search for lower states, in our DFT code, 2 runs (169 atoms): 41 to 42 s each on one H100."]}